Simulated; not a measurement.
{"property": "binding of a point defect to a dislocation", "host": "W", "host_structure": "bcc", "dislocation": "⟨100⟩ edge dislocation", "burgers_vector": "⟨100⟩, 3.15 Å long", "line": "⟨011⟩", "glide_plane": "{011}", "defect": "Y in place of W", "series": ["Substitutes for W, and its vacancy, at the ⟨100⟩ edge dislocation in W, by defect", "Y in place of W at the dislocations of W, by dislocation", "Substitutional Y at the ⟨100⟩ edge dislocation in bcc elements, by host"], "definition": "The defect's energy in the perfect crystal less that at its best place found at the core, each over the same cell without it, so that a positive value means attraction. The defect is defined by the atoms added and removed, and may take any shape.", "cell": "A periodic cell of 588 atoms, 8.9 Å long along the line, has two straight dislocations of opposite sign. Each lies 20 Å from the nearest other, and the cell was strained to cancel its mean normal stresses across the line, which leaves shear stresses of up to 0.7 GPa. One dislocation takes the defect.", "method": "Plane-wave PAW DFT in our DFT code, at 0 K, with no vibrations or spin–orbit coupling. Every run has a cutoff of 330 eV (the middle of its fade, and below the program's default for many elements), with our DFT code's larger frozen core for W, and Gaussian smearing of 0.25 eV. PBEsol relaxed the structures, at its own lattice. The values in r²SCAN and RPBE are single points on those, scaled to each one's own volume. Each supercell's energy follows our DFT code's search for lower electronic states, magnetic ones included. The reference is a perfect supercell of 252 atoms with the same length along the line. Forces are under 0.02 eV/Å, with the atoms over 11 Å across the line from the defect held, on a 1×1×2 k-mesh that is shifted by a quarter step. Half-shifted meshes of 2×2×7 and 3×3×7 in the two cells, run from the same moments with no new search, change PBEsol's binding by +0.03 eV, which is added to each method's value. They also decide between places within 0.08 eV.", "search": "At the core the learned potential PET-MAD made 47 relaxations, from unlike sites and from random leaps. DFT relaxed 4 structures: the lowest of those and some sites picked for their strain or bonding. The perfect crystal was searched likewise, with 1 in DFT.", "known_errors": "This kind of calculation narrowly missed its check against measurements. r²SCAN gave 9 of 13 bindings within a factor of 1.5 (median error 18%), while H in Al, N in Fe, O in Ta and Ag in Al were 36 to 70% too weak. Differences between like cases had 13 of 16 signs right, but a median error of 53%, where 50% was allowed. That covers only the hosts Al, Fe, Ni, Cu, Ag, Ta and W. In a test with embedded-atom potentials, this cell bound a vacancy 3% more strongly in W and 0% more strongly in Fe than a cell over twice as wide. In 5 DFT repeats, a line at least half as long again changed the binding by 0.015 eV (3%) on average. In 11 random cases, a search twice as wide and from another seed changed none by over 0.03 eV (3%). On nine bindings in Al, Cu, Mo and W, eight of them in smaller cells, r²SCAN in VASP differed by 0.012 eV (2%) on average, and by at most 0.035 eV (9%). On 27 in Al, Nb and Ta it differed by 0.029 eV (4%) on average, and most for Fe, whose moments differed too: by 0.12 eV (14%) in Ta, and by 0.23 eV in Nb, where our DFT code found no binding. In 58 tests of r²SCAN, PBEsol and RPBE on small cells, these settings gave forces within 0.5% of those at 600 eV with the default cores.", "binding_energy_eV": {"PBEsol": 2.92, "r²SCAN": 3.2, "RPBE": 2.89}, "agreement": "All find attraction. They span 0.31 eV, or 10% of their mean size.", "by_place": {"about": "PBEsol's binding at each unlike place that it relaxed, on the relaxations' mesh, plus the finer meshes' change of the best place's binding. So the other rows can be 0.1 eV off.", "columns": ["x from the core's middle (Å)", "y", "the clean site's volume (% over the crystal's)", "nearest atoms", "binding (eV)"], "rows": [[0.8, 1.0, 24.5, "7 W at 2.61–3.26 Å", 2.92], [-0.8, 1.0, 22.4, "7 W at 2.61–3.25 Å", 2.58], [16.0, -0.6, -0.1, "14 W at 2.79–3.19 Å", -0.06, "between the dislocations"], [0.7, -0.9, -5.7, "9 W at 2.68–3.02 Å", -0.33]]}, "structures_in_PBEsol": {"about": "Of the main states. Atoms are given in Å from the guest, with z along the line, and at the core y normal to {011}. The crystal's nearest neighbours are 2.73 Å apart. A Löwdin charge depends on its basis, and suits only a comparison of the two places.", "clean_core": {"atoms_unlike_the_crystal's_by_common_neighbour_analysis_in_4.46_ang_of_line": {"other": 10}}, "at_the_core": {"ang_from_the_core's_middle": 1.3, "side": "away from the extra half-plane (stretched)", "clean_site's_Voronoi_volume_percent_over_the_crystal's": 24.5, "nearest_atoms": "7 W at 2.61–3.26 Å", "ang_off_its_site": 0.65, "host_atoms_that_moved_over_0.3_bonds": 0, "Lowdin_charge_e": -0.14, "moment_added_to_the_cell_muB": 0.0, "atoms": ["Y 0.00 0.00 0.00", "W -0.01 -2.61 0.00", "W -1.90 2.30 0.00", "W 1.93 2.27 0.00", "W 0.06 2.17 -2.24", "W 0.06 2.17 2.24", "W 2.33 0.14 -2.27", "W 2.33 0.14 2.27", "W -2.32 0.21 2.31", "W -2.32 0.21 -2.31", "W 1.35 -2.26 -2.25", "W 1.35 -2.26 2.25", "W -1.41 -2.25 2.22", "W -1.41 -2.25 -2.22", "W -2.80 -2.08 0.00", "W 2.78 -2.12 0.00", "W -3.91 0.27 0.00", "W 3.91 0.22 0.00"]}, "in_the_perfect_crystal": {"nearest_atoms": "14 W at 2.80–3.18 Å", "ang_off_its_site": 0.0, "host_atoms_that_moved_over_0.3_bonds": 0, "Lowdin_charge_e": -0.43, "moment_added_to_the_cell_muB": 0.0, "atoms": ["Y 0.00 0.00 0.00", "W 1.62 0.00 -2.28", "W 1.62 0.00 2.28", "W -1.62 0.00 -2.28", "W -1.62 0.00 2.28", "W 1.62 2.28 0.00", "W -1.62 -2.28 0.00", "W -1.62 2.28 0.00", "W 1.62 -2.28 0.00", "W 0.00 2.25 -2.25", "W 0.00 2.25 2.25", "W 0.00 -2.25 2.25", "W 0.00 -2.25 -2.25", "W 3.18 0.00 0.00", "W -3.18 0.00 0.00"]}}, "run_times": ["PBEsol relaxation of the host alone in the dipole's cell, with a search for lower electronic states, in our DFT code (588 atoms): 131 s on one H200.", "a search of a defect's sites and shapes, with the learned potential PET-MAD, 2 runs (252 to 588 atoms): 84 to 227 s each on 16 vCPUs (AMD EPYC).", "PBEsol relaxation of the defect in the dipole's cell, with a search for lower electronic states, in our DFT code, 4 runs (588 atoms): 117 to 134 s each on one H100.", "PBEsol single point of the host alone in the dipole's cell, on a finer mesh, in our DFT code (588 atoms): 66 s on one H200.", "PBEsol single point of the defect in the dipole's cell, on a finer mesh, in our DFT code (588 atoms): 66 s on one H100.", "r²SCAN single point of the defect in the dipole's cell, with a search for lower electronic states, in our DFT code (588 atoms): 181 s on one H100.", "r²SCAN single point of the host alone in the dipole's cell, with a search for lower electronic states, in our DFT code (588 atoms): 182 s on one H200.", "RPBE single point of the defect in the dipole's cell, with a search for lower electronic states, in our DFT code (588 atoms): 108 s on one H100.", "RPBE single point of the host alone in the dipole's cell, with a search for lower electronic states, in our DFT code (588 atoms): 100 s on one H200.", "PBEsol relaxation of the host alone in the perfect supercell, with a search for lower electronic states, in our DFT code (252 atoms): 553 s on 16 vCPUs (AMD EPYC).", "PBEsol relaxation of the defect in the perfect supercell, with a search for lower electronic states, in our DFT code (252 atoms): 27 s on one H100.", "PBEsol single point of the host alone in the perfect supercell, on a finer mesh, in our DFT code (252 atoms): 38 s on one H200.", "PBEsol single point of the defect in the perfect supercell, on a finer mesh, in our DFT code (252 atoms): 28 s on one H100.", "r²SCAN single point of the defect in the perfect supercell, with a search for lower electronic states, in our DFT code (252 atoms): 36 s on one H100.", "r²SCAN single point of the host alone in the perfect supercell, with a search for lower electronic states, in our DFT code (252 atoms): 1,137 s on 16 vCPUs (AMD EPYC).", "RPBE single point of the defect in the perfect supercell, with a search for lower electronic states, in our DFT code (252 atoms): 24 s on one H100.", "RPBE single point of the host alone in the perfect supercell, with a search for lower electronic states, in our DFT code (252 atoms): 642 s on 16 vCPUs (AMD EPYC)."]}